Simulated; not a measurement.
{"material": "R3m MoS₂(0001) on P4₂/mmc PtS(112)", "family": "junctions of semiconductors and insulators", "design": {"substrate": "PtS", "film": "MoS2 R3m", "fit": 1}, "method": "One abrupt interface between two stoichiometric slabs in vacuum, at 0 K, with the film strained to the substrate. Each crystal was relaxed beforehand in r²SCAN+rVV10 in VASP. The learned potential PET-MAD ranked its faces and endings, and with D3 chose the arrangement, and but for a ferromagnet set the film's thinning and inner displacements and each slab's far face, which DFT holds as they are. r²SCAN+rVV10 in our DFT code (PAW, 480 eV, dipole correction) relaxed up to 6 Å on each side of the interface, and the same atoms of each slab alone, for up to three pairs of endings. The values are those of the pair with the highest work of separation less what its two cuts cost in the potential. Band edges are those of the unstrained bulk crystals in HSE06, plus any spin–orbit shift from r²SCAN in VASP, lined up by the atoms' potentials in each slab's middle, and followed to the interface along any field there.", "check_against_measurements": {"summary": "The valence offsets were compared with published measurements on 103 pairs, whatever face was measured, and the conduction offsets on 40, many of them derived from measured gaps. They were 0.91 and 0.93 eV off (root mean square). Half of the valence offsets were within 0.38 eV, but 19 missed by over 1 eV, and the worst by 3.9 eV. Sorted afterwards, those with a face that is said to be made neutral by a partly filled plane, or with a warning of a field, did no better than predicting no change, and those with a gap of over 6 eV were about 1.2 eV off. The work and the dipole are unchecked. About a fifth of the library was added after this comparison: most of its magnets, ordered alloys and semimetals, every crystal of over 24 atoms, and those with Pr, Nd or a noble gas.", "properties": {"valence offset": {"bar": "missed, with a mean error in a change of 0.92 eV, against a bar of 0.35 and 1.76 for predicting no change", "least_change_taken_as_resolved": "0.95 eV"}, "conduction offset": {"bar": "missed, with a mean error in a change of 0.70 eV, against a bar of 0.35 and 1.42 for predicting no change", "least_change_taken_as_resolved": "0.95 eV"}}}, "known_limit": "Our DFT code often warns that a k-mesh, which is shifted off Γ, lacks the crystal's symmetry. For 107 bulk crystals with that warning, the HSE06 gaps were within 0.1 eV of VASP's. Its effect on the slabs is untested.", "warnings": ["Nothing tests whether the two crystals would react, or whether this interface could be grown. Other faces, endings or oxygen contents can give very different values."], "substrate": {"formula": "PtS", "space_group": "P4_2/mmc", "lattice_lengths_A": [3.476, 3.476, 6.121], "face": "(112)", "cells_in_the_ending": 1, "outer_planes_before_relaxing": "Pt₂S₂, Pt₂S₂ at 1.9 Å", "hse06_gap_eV": 1.57, "spin_orbit_coupling_included": true, "bare_ionisation_energy_eV": 6.02, "bare_electron_affinity_eV": 4.46}, "film": {"formula": "MoS2", "space_group": "R3m", "lattice_lengths_A": [3.178, 3.178, 18.608], "face": "(0001)", "cells_in_the_ending": 1, "outer_planes_before_relaxing": "S, Mo at 1.6 Å", "hse06_gap_eV": 1.41, "spin_orbit_coupling_included": true, "bare_ionisation_energy_eV": 5.68, "bare_electron_affinity_eV": 4.27}, "fit": "9 cells of MoS₂(0001) on 2 of PtS(112), with [1-210] along [20-1], in 77.2 Å² and 204 atoms; the film is strained by +3.1% and −4.9% in the plane and +1.1% along its normal", "values": {"valence_offset_eV": -0.16, "conduction_offset_eV": -0.32, "work_of_separation_J_per_m2": 0.39, "shortest_distance_across_A": 2.55, "interface_dipole_eV": -0.51, "alignment": "staggered (type II), with the lower conduction edge in MoS₂ and the higher valence edge in PtS"}, "standard_errors": {}, "definitions": {"valence_offset_eV": "The film's valence edge less the substrate's.", "conduction_offset_eV": "The film's conduction edge less the substrate's.", "work_of_separation_J_per_m2": "The energy to part the interface into two relaxed slabs, with the film still strained.", "shortest_distance_across_A": "The shortest distance between an atom of the substrate and one of the film.", "interface_dipole_eV": "How far joining raises the film's levels against the substrate's, from where a common vacuum level puts them."}, "search": ["the learned potential PET-MAD, with D3's dispersion, relaxed 32 placings, and has a work of separation of 0.64 J/m² for this one", "PtS ends, before relaxing and in one cell of its face, in Pt₂S₂, Pt₂S₂ at 1.9 Å", "MoS₂ ends, before relaxing and in one cell of its face, in S, Mo at 1.6 Å"], "other_endings": [], "bonding": "shortest distance across 2.55 Å (S–Pt, the film's atom first); contacts within 1.17 times their covalent radii and 0.7 Å of both atoms' shortest: S–Pt 2.6 per nm² at 2.55–2.58 Å", "structure": {"cell_A": [[4.916, 7.851, 0.0], [-4.916, 7.851, 0.0], [0.0, 0.0, 60.48]], "symbols": "Pt Pt S S Pt Pt S S Pt Pt S S Pt Pt S S Pt Pt S S Pt Pt S S Pt Pt S S Pt Pt S S Pt Pt S S Pt Pt S S Pt Pt S S Pt Pt S S Pt Pt S S Pt Pt S S Pt Pt S S Pt Pt S S Pt Pt S S Pt Pt S S Pt Pt S S Pt Pt S S Pt Pt S S Pt Pt S S Pt Pt S S Pt Pt S S S Mo S S Mo S S Mo S S Mo S S Mo S S Mo S S Mo S S Mo S S Mo S S Mo S S Mo S S Mo S S Mo S S Mo S S Mo S S Mo S S Mo S S Mo S S Mo S S Mo S S Mo S S Mo S S Mo S S Mo S S Mo S S Mo S S Mo S S Mo S S Mo S S Mo S S Mo S S Mo S S Mo S S Mo S S Mo S S Mo S", "substrate_atoms": 96, "positions_from_the_learned_potential_A": [[1.02, 1.76, 7.94], [1.43, 5.69, 7.94], [0.08, 3.81, 7.63], [-2.56, 7.74, 7.64], [-1.17, 8.31, 9.42], [-1.29, 12.24, 9.42], [-2.43, 10.24, 9.52], [-0.04, 6.31, 9.52], [1.19, 6.75, 11.43], [1.26, 2.82, 11.43], [0.01, 0.88, 11.4], [2.45, 4.8, 11.4], [-1.23, 13.08, 13.3], [-1.23, 9.16, 13.3], [2.46, 7.2, 13.3], [-0.0, 3.27, 13.3], [1.23, 3.69, 15.22], [1.23, 7.62, 15.22], [0.0, 5.66, 15.22], [-2.46, 9.58, 15.22], [-1.23, 10.01, 17.14], [3.69, 6.08, 17.14], [2.46, 4.12, 17.14], [0.0, 0.19, 17.14], [-3.69, 8.47, 19.05], [1.23, 4.54, 19.05], [-0.0, 2.58, 19.05], [2.46, 6.5, 19.05], [3.69, 6.93, 20.97], [-1.23, 10.85, 20.97], [-2.46, 8.89, 20.97], [-0.0, 4.96, 20.97], [1.23, 5.39, 22.89], [-3.69, 9.31, 22.89], [0.0, 7.35, 22.89], [-2.46, 11.28, 22.89], [-1.26, 11.69, 24.82], [3.73, 7.78, 24.81], [2.48, 5.83, 24.77], [0.02, 1.9, 24.79], [1.36, 2.31, 26.64], [1.22, 6.28, 26.65], [0.08, 4.28, 26.63], [-2.42, 8.15, 26.76], [-1.17, 8.52, 28.65], [-1.19, 12.34, 28.76], [-2.41, 10.45, 28.6], [0.11, 6.6, 28.61], [1.02, 9.61, 7.94], [-3.49, 5.69, 7.94], [0.08, 11.66, 7.63], [2.36, 7.74, 7.64], [3.74, 8.31, 9.42], [-1.29, 4.39, 9.42], [2.49, 10.24, 9.52], [-0.04, 14.16, 9.52], [-3.72, 6.75, 11.43], [1.26, 10.67, 11.43], [0.01, 8.73, 11.4], [-2.47, 4.8, 11.4], [-1.23, 5.23, 13.3], [3.69, 9.16, 13.3], [-2.46, 7.2, 13.3], [-0.0, 11.12, 13.3], [1.23, 11.55, 15.22], [-3.69, 7.62, 15.22], [0.0, 13.51, 15.22], [2.46, 9.58, 15.22], [-1.23, 2.15, 17.14], [-1.23, 6.08, 17.14], [-2.46, 4.12, 17.14], [0.0, 8.04, 17.14], [1.23, 8.47, 19.05], [1.23, 12.39, 19.05], [-0.0, 10.43, 19.05], [-2.46, 6.5, 19.05], [-1.23, 6.93, 20.97], [-1.23, 3.0, 20.97], [2.46, 8.89, 20.97], [-0.0, 12.82, 20.97], [1.23, 13.24, 22.89], [1.23, 9.31, 22.89], [-0.0, 15.2, 22.89], [2.46, 11.28, 22.89], [-1.24, 3.84, 24.8], [-1.21, 7.74, 24.83], [-2.49, 5.81, 24.83], [-0.0, 9.73, 24.81], [1.3, 10.24, 26.67], [-3.81, 6.27, 26.72], [-0.06, 12.14, 26.75], [2.48, 8.24, 26.7], [3.37, 8.57, 28.78], [-0.82, 4.45, 28.72], [2.48, 10.67, 28.58], [-0.18, 14.49, 28.61], [3.06, 9.03, 52.85], [4.7, 8.18, 51.29], [3.06, 9.02, 49.73], [1.43, 8.27, 46.69], [3.07, 7.42, 45.13], [1.43, 8.26, 43.56], [3.07, 7.39, 40.42], [3.07, 9.16, 38.86], [3.07, 7.39, 37.29], [3.03, 9.23, 34.26], [-0.18, 0.52, 32.79], [3.16, 9.12, 31.14], [-0.21, 14.26, 52.85], [1.42, 13.41, 51.29], [-0.22, 14.26, 49.73], [3.07, 5.65, 46.69], [-0.21, 12.65, 45.13], [3.07, 5.65, 43.56], [-0.21, 12.63, 40.42], [-0.21, 14.4, 38.86], [-0.21, 12.63, 37.29], [-0.2, 14.46, 34.38], [-3.47, 5.74, 32.8], [-0.17, 14.46, 31.32], [1.42, 11.64, 52.85], [3.06, 10.8, 51.29], [1.42, 11.64, 49.73], [-0.21, 10.88, 46.69], [1.43, 10.04, 45.13], [-0.21, 10.88, 43.56], [1.43, 10.01, 40.42], [1.43, 11.78, 38.86], [1.43, 10.01, 37.29], [1.42, 11.78, 34.26], [-1.87, 3.12, 32.66], [1.42, 11.88, 31.15], [-0.21, 3.79, 52.85], [1.42, 2.95, 51.29], [-0.22, 3.79, 49.73], [-1.85, 3.03, 46.69], [-0.21, 2.18, 45.13], [-1.85, 3.03, 43.56], [-0.21, 2.16, 40.42], [-0.21, 3.93, 38.86], [-0.21, 2.16, 37.29], [-0.21, 3.97, 34.21], [1.43, 3.16, 32.64], [-0.29, 4.03, 31.08], [-3.49, 9.03, 52.85], [-1.85, 8.18, 51.29], [-3.49, 9.02, 49.73], [-0.21, 0.42, 46.69], [-3.49, 7.42, 45.13], [-0.21, 0.41, 43.56], [-3.49, 7.39, 40.42], [-3.49, 9.16, 38.86], [-3.49, 7.39, 37.29], [-3.45, 9.28, 34.28], [-1.86, 8.37, 32.7], [-3.52, 9.19, 31.16], [-1.85, 6.41, 52.85], [-0.22, 5.56, 51.29], [-1.85, 6.41, 49.73], [-3.49, 5.65, 46.69], [-1.85, 4.8, 45.13], [-3.49, 5.65, 43.56], [-1.85, 4.78, 40.42], [-1.85, 6.55, 38.86], [-1.85, 4.77, 37.29], [-1.82, 6.62, 34.31], [-0.21, 5.77, 32.7], [-1.89, 6.59, 31.19], [1.42, 6.41, 52.85], [3.06, 5.56, 51.29], [1.42, 6.41, 49.73], [-0.21, 5.65, 46.69], [1.43, 4.8, 45.13], [-0.21, 5.65, 43.56], [1.43, 4.78, 40.42], [1.43, 6.55, 38.86], [1.43, 4.77, 37.29], [1.41, 6.63, 34.29], [3.08, 5.77, 32.78], [1.47, 6.57, 31.18], [-1.85, 11.64, 52.85], [-0.22, 10.8, 51.29], [-1.85, 11.64, 49.73], [1.43, 3.03, 46.69], [-1.85, 10.04, 45.13], [1.43, 3.03, 43.56], [-1.85, 10.01, 40.42], [-1.85, 11.78, 38.86], [-1.85, 10.01, 37.29], [-1.85, 11.8, 34.24], [-0.21, 10.98, 32.63], [-1.8, 11.96, 31.1], [-0.21, 9.03, 52.85], [1.42, 8.18, 51.29], [-0.22, 9.02, 49.73], [-1.85, 8.27, 46.69], [-0.21, 7.42, 45.13], [-1.85, 8.26, 43.56], [-0.21, 7.39, 40.42], [-0.21, 9.16, 38.86], [-0.21, 7.39, 37.29], [-0.2, 9.23, 34.22], [1.43, 8.36, 32.65], [-0.26, 9.16, 31.04]], "relaxed_positions_A": [[1.02, 1.76, 7.94], [1.43, 5.69, 7.94], [0.08, 3.81, 7.63], [-2.56, 7.74, 7.64], [-1.17, 8.31, 9.42], [-1.29, 12.24, 9.42], [-2.43, 10.24, 9.52], [-0.04, 6.31, 9.52], [1.19, 6.75, 11.43], [1.26, 2.82, 11.43], [0.01, 0.88, 11.4], [2.45, 4.8, 11.4], [-1.23, 13.08, 13.3], [-1.23, 9.16, 13.3], [2.46, 7.2, 13.3], [0.0, 3.27, 13.3], [1.23, 3.69, 15.22], [1.23, 7.62, 15.22], [0.0, 5.66, 15.22], [-2.46, 9.58, 15.22], [-1.23, 10.01, 17.14], [3.69, 6.08, 17.14], [2.46, 4.12, 17.14], [0.0, 0.19, 17.14], [-3.69, 8.47, 19.05], [1.23, 4.54, 19.05], [0.0, 2.58, 19.05], [2.46, 6.5, 19.05], [3.69, 6.93, 20.97], [-1.23, 10.85, 20.97], [-2.46, 8.89, 20.97], [0.0, 4.96, 20.97], [1.23, 5.39, 22.89], [-3.69, 9.31, 22.89], [0.0, 7.35, 22.89], [-2.46, 11.28, 22.89], [-1.28, 11.69, 24.83], [3.71, 7.78, 24.82], [2.47, 5.83, 24.79], [0.01, 1.89, 24.8], [1.29, 2.33, 26.68], [1.22, 6.26, 26.69], [0.05, 4.29, 26.66], [-2.47, 8.19, 26.71], [-1.16, 8.63, 28.49], [-1.18, 12.41, 28.75], [-2.46, 10.54, 28.64], [-0.05, 6.65, 28.57], [1.02, 9.61, 7.94], [-3.49, 5.69, 7.94], [0.08, 11.66, 7.63], [2.36, 7.74, 7.64], [3.74, 8.31, 9.42], [-1.29, 4.39, 9.42], [2.49, 10.24, 9.52], [-0.04, 14.16, 9.52], [-3.72, 6.75, 11.43], [1.26, 10.67, 11.43], [0.01, 8.73, 11.4], [-2.47, 4.8, 11.4], [-1.23, 5.23, 13.3], [3.69, 9.16, 13.3], [-2.46, 7.2, 13.3], [0.0, 11.12, 13.3], [1.23, 11.55, 15.22], [-3.69, 7.62, 15.22], [0.0, 13.51, 15.22], [2.46, 9.58, 15.22], [-1.23, 2.15, 17.14], [-1.23, 6.08, 17.14], [-2.46, 4.12, 17.14], [0.0, 8.04, 17.14], [1.23, 8.47, 19.05], [1.23, 12.39, 19.05], [0.0, 10.43, 19.05], [-2.46, 6.5, 19.05], [-1.23, 6.93, 20.97], [-1.23, 3.0, 20.97], [2.46, 8.89, 20.97], [0.0, 12.82, 20.97], [1.23, 13.24, 22.89], [1.23, 9.31, 22.89], [0.0, 15.2, 22.89], [2.46, 11.28, 22.89], [-1.22, 3.85, 24.8], [-1.24, 7.75, 24.81], [-2.48, 5.79, 24.83], [-0.04, 9.73, 24.79], [1.17, 10.17, 26.71], [-3.78, 6.25, 26.73], [-0.09, 12.14, 26.76], [2.46, 8.23, 26.72], [3.47, 8.61, 28.71], [-1.31, 4.69, 28.39], [2.38, 10.65, 28.58], [-0.06, 14.54, 28.65], [3.23, 8.97, 53.05], [4.86, 8.13, 51.48], [3.22, 8.97, 49.92], [1.59, 8.21, 46.88], [3.23, 7.36, 45.32], [1.59, 8.21, 43.76], [3.23, 7.34, 40.61], [3.23, 9.11, 39.05], [3.23, 7.34, 37.49], [3.19, 9.24, 34.36], [-0.03, 0.54, 32.9], [3.32, 9.16, 31.22], [-0.05, 14.21, 53.05], [1.59, 13.36, 51.48], [-0.05, 14.21, 49.92], [3.23, 5.6, 46.88], [-0.05, 12.6, 45.32], [3.23, 5.59, 43.76], [-0.05, 12.58, 40.61], [-0.05, 14.34, 39.05], [-0.05, 12.57, 37.49], [-0.04, 14.48, 34.49], [-3.32, 5.77, 32.91], [-0.04, 14.47, 31.42], [1.59, 11.59, 53.05], [3.22, 10.74, 51.48], [1.59, 11.59, 49.92], [-0.05, 10.83, 46.88], [1.59, 9.98, 45.32], [-0.05, 10.83, 43.76], [1.59, 9.96, 40.61], [1.59, 11.73, 39.05], [1.59, 9.96, 37.49], [1.6, 11.8, 34.38], [-1.68, 3.15, 32.77], [1.58, 11.91, 31.28], [-0.05, 3.74, 53.05], [1.59, 2.89, 51.48], [-0.05, 3.74, 49.92], [-1.69, 2.98, 46.88], [-0.05, 2.13, 45.32], [-1.69, 2.98, 43.76], [-0.05, 2.11, 40.61], [-0.05, 3.88, 39.05], [-0.05, 2.1, 37.49], [-0.05, 3.99, 34.35], [1.59, 3.17, 32.79], [-0.05, 4.01, 31.21], [-3.33, 8.97, 53.05], [-1.69, 8.13, 51.48], [-3.33, 8.97, 49.92], [-0.05, 0.36, 46.88], [-3.33, 7.36, 45.32], [-0.05, 0.36, 43.76], [-3.33, 7.34, 40.61], [-3.33, 9.11, 39.05], [-3.33, 7.34, 37.49], [-3.29, 9.27, 34.4], [-1.7, 8.39, 32.82], [-3.35, 9.2, 31.28], [-1.69, 6.36, 53.05], [-0.05, 5.51, 51.48], [-1.69, 6.35, 49.92], [-3.33, 5.6, 46.88], [-1.69, 4.75, 45.32], [-3.33, 5.59, 43.76], [-1.69, 4.72, 40.61], [-1.69, 6.49, 39.05], [-1.69, 4.72, 37.49], [-1.66, 6.63, 34.41], [-0.05, 5.77, 32.81], [-1.73, 6.6, 31.28], [1.59, 6.36, 53.05], [3.22, 5.51, 51.48], [1.59, 6.35, 49.92], [-0.05, 5.6, 46.88], [1.59, 4.75, 45.32], [-0.05, 5.59, 43.76], [1.59, 4.72, 40.61], [1.59, 6.49, 39.05], [1.59, 4.72, 37.49], [1.55, 6.65, 34.39], [3.23, 5.8, 32.91], [1.62, 6.59, 31.27], [-1.69, 11.59, 53.05], [-0.05, 10.74, 51.48], [-1.69, 11.59, 49.92], [1.59, 2.98, 46.88], [-1.69, 9.98, 45.32], [1.59, 2.98, 43.76], [-1.69, 9.96, 40.61], [-1.69, 11.73, 39.05], [-1.69, 9.96, 37.49], [-1.68, 11.82, 34.37], [-0.05, 11.02, 32.78], [-1.66, 11.97, 31.22], [-0.05, 8.97, 53.05], [1.59, 8.13, 51.48], [-0.05, 8.97, 49.92], [-1.69, 8.21, 46.88], [-0.05, 7.36, 45.32], [-1.69, 8.21, 43.76], [-0.05, 7.34, 40.61], [-0.05, 9.11, 39.05], [-0.05, 7.34, 37.49], [-0.04, 9.24, 34.34], [1.59, 8.38, 32.77], [-0.09, 9.23, 31.19]], "largest_force_eV_per_A": 0.068}, "run_times": ["structure search with the learned potential PET-MAD and D3 (204 atoms): 318 s on 16 vCPUs (AMD EPYC).", "r²SCAN+rVV10 potentials and edges of a bulk crystal in our DFT code, 2 runs (3 to 4 atoms): 8 to 9 s each on 16 vCPUs (AMD EPYC, Intel Xeon).", "HSE06 band edges of a bulk crystal in our DFT code, 2 runs (3 to 4 atoms): 8 to 17 s each on 16 vCPUs (AMD EPYC, Intel Xeon).", "r²SCAN+rVV10 relaxation of a slab in our DFT code, 3 runs (96 to 204 atoms): 49 to 936 s each on 16 vCPUs (AMD EPYC, Intel Xeon).", "r²SCAN+rVV10 single point of a slab in our DFT code (204 atoms): 355 s on 60 vCPUs (AMD EPYC).", "r²SCAN+rVV10 single point of a slab in our DFT code, 2 runs (96 to 108 atoms): 93 to 149 s each on 16 vCPUs (AMD EPYC, Intel Xeon)."]}